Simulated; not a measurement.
{"property": "local vibrational modes of a defect", "host": "α-quartz SiO₂", "formula": "SiO2", "defect": "C on a site of Si paired with a vacancy of Si", "symbol": "C_Si–v_Si", "charge": "-4", "space_group_of_the_host": "P3_221", "series": ["Local modes of C on a site of Si paired with another defect, in α-quartz SiO₂", "Local modes of C_Si–v_Si in α-quartz SiO₂, by charge", "Local modes of C_Si–v_Si(-4) across hosts"], "method": "Every value is calculated by DFT, and not measured, in the plane-wave PAW program VASP 6.6.1, and is in the meta-GGA r²SCAN unless it's under another method's name. The cell has 144 sites, on the lattice of r²SCAN in our DFT code, with one mean-value k-point, a cutoff of 500 eV and the PAW files C_GW_new, O_GW_new and Si. Its charge has a uniform background, and its forces no correction for that. Each run began with a rough one in PBEsol, from neutral atoms, whose mismatch in charge can set off a BRMIX warning there. The form and spin that it starts from were the lowest at this charge in HSE06, in a search of many sites, shapes and spins in our DFT code, on an earlier build, in which this charge is stable for some Fermi levels. That leaves out states whose carrier spreads into the host's bands. Such a search misses a lower form in about 4% of cases. r²SCAN relaxed that start, and moved the light atom (C#1) by ±0.02 Å along three axes. The other force constants began as the perfect supercell's in r²SCAN, with guessed springs for new bonds. Those that a local mode needs were then calculated, by further moves along it, until at least 95% of it lay along calculated moves. That analysis is by our own code. To compare methods, the GGAs PBEsol and RPBE were each set to relax the defect in that cell, and to move it there along the highest of those modes, up to three (only the highest of a degenerate set), allowing for a small change in their shape. All keep that one lattice. Each method's own would change its values. There is no dispersion term, spin–orbit coupling, temperature or zero-point expansion of the lattice.", "lab_check": "For modes of heavier atoms, r²SCAN passed a check against 45 measured lines in semiconductors, with none in an oxide. It found no mode for one. Its harmonic values of the rest were 2.0% off on average and 9% at worst, and its changes between defects in one host were 8% off, with the right sign in 269 of the 270 that were over 3%. HSE06 was about 2% off, and PBEsol and RPBE 3 to 4% too low. Over both H and heavier atoms, 45 isotope shifts were 4.6% off. Most of the measured lines were read in abstracts, reviews and tables, and no mode in a gap of the host's bands was among them.", "known_error": "Most defects' modes in such crystals differ by under 3% between this cell and a smaller one. But among those for which the smaller was given up, as here, they differed by up to 15%, and no cell larger than this one was tried. Harder PAW files at 950 eV changed 115 defects' modes by 0.5% on average and 7% at most. Moving every atom changed three defects' by at most 0.2%. A mode near a band's edge can count as local in one cell and not in another, and one can be missed if it's weakly localised, above all in a gap, or if it lies mostly on a displaced neighbour. Under 1,000 cm⁻¹ HSE06's values, which come from its forces, are now and then rough. ", "definitions": "A local mode here lies outside the perfect crystal's phonon bands (over 1% above their top, or in a gap and 2.5% clear of them), and has at least 30% of its kinetic energy on the light atoms and their neighbours. The defect's other atoms may have modes of their own, which are given apart, and only where they were calculated and lie over 2% above the bands. The point group is that of the atoms within about 3 Å of the defect, to 0.05 Å. Modes that it makes degenerate are given as one, at their mean, since the cell's shape and its k-points can split them, and can lower the point group too. Wavenumbers are harmonic unless they're called anharmonic, and are for each element's commonest isotope. Whether a mode shows in infrared absorption or Raman scattering isn't calculated. A light atom's force constants and own wavenumbers are with every other atom held, along its three principal axes, and aren't lines of a spectrum. Its quartiles are those of the wavenumbers among which its kinetic energy along that axis is shared once all atoms move. Inside the host's bands these are rough, since they rest mostly on the perfect crystal's force constants, and are no sharp lines. A small v is a vacancy.", "notes": ["In the search r²SCAN preferred a somewhat different structure, so in r²SCAN this one may be metastable.", "In the run with a net spin of 2 μB the energy stopped changing before the density was self-consistent, so that energy is rough.", "A smaller cell, of 72 sites, was tried first and given up. Its relaxation stopped with forces of 0.09 eV/Å.", "In a cell of 72 sites with one k-point r²SCAN's run gave no result, so the methods aren't compared there, and HSE06 wasn't run."], "structure_in_r²SCAN": {"shape": "One Si lies between the sites, with 4 O at 1.60 to 1.63 Å. One O lies between the sites, with 2 Si at 1.60 to 1.62 Å. One O lies between the sites, with 2 Si at 1.58 to 1.81 Å. One C lies 0.82 Å from a 4-fold site of Si, with 3 O at 1.20 to 1.35 Å. A 4-fold site of Si is empty, 1.64 Å from the Si, 2.35 Å from the O and 5.06 Å from the O. A 2-fold site of O is empty, 1.70 Å from the Si, 1.00 Å from the O and 3.64 Å from the O. A 2-fold site of O is empty, 2.72 Å from the Si, 1.68 Å from the O and 1.38 Å from the O. A 4-fold site of Si is empty, 2.82 Å from the Si, 2.58 Å from the O and 2.64 Å from the O.", "point_group": "C1", "atoms_Å": {"C#1": "0.000 0.000 0.000", "O#2": "1.064 0.050 0.558", "O#3": "-0.776 1.071 -0.165", "O#4": "-0.452 -1.086 -0.669", "Si#5": "3.146 -0.516 3.709", "O#6": "2.775 0.867 4.433", "Si#7": "3.355 2.348 4.756"}, "largest_force_left_eV/Å": 0.008}, "electrons_in_r²SCAN": {"net_spin_μB": 0, "least_gap_within_one_spin_at_the_k_point_eV": 4.01, "energies_of_other_net_spins_above_it_unrelaxed_eV": {"2 μB": 4.73}}, "top_of_the_host's_phonon_bands_in_r²SCAN": "1226 cm⁻¹, from the force constants of a perfect cell of 144 sites. Those lack the long-range field of the longest longitudinal optical waves, which may lie higher, or in a gap. Without that field a gap among the optical bands can also close, and a mode in it then isn't listed.", "local_modes": [{"r²SCAN_wavenumber_cm⁻¹": 1774, "degeneracy": 1, "lies": "45% above the host's phonon bands", "motion": "It mainly stretches O#2–C#1.", "shares_of_its_kinetic_energy": {"C#1": 0.65, "O#2": 0.34}, "moves_for_a_longest_of_1": {"C#1": "-0.88 -0.01 -0.48", "O#2": "0.55 0.03 0.30", "O#3": "0.05 -0.03 0.02", "O#4": "0.05 0.01 0.03"}, "changes_of_bonds_with_those_moves": {"C#1–O#2": 1.63, "C#1–O#3": -0.62, "C#1–O#4": -0.58}, "direction_of_C#1's_move": "62° from the c axis", "isotopes_in_r²SCAN": [{"change": "¹³C in place of ¹²C at C#1", "wavenumber_cm⁻¹": 1729, "shift_cm⁻¹": -44.7}, {"change": "¹⁸O in place of ¹⁶O at O#2", "wavenumber_cm⁻¹": 1740, "shift_cm⁻¹": -33.3}], "by_method_cm⁻¹": {"r²SCAN": 1774, "PBEsol": 1747, "RPBE": 1735}, "methods'_range_as_%_of_their_mean": 2.2}, {"r²SCAN_wavenumber_cm⁻¹": 1272, "degeneracy": 1, "lies": "4% above the host's phonon bands, but so near them that the longest longitudinal optical waves, which the cell lacks, may reach it", "shares_of_its_kinetic_energy": {"C#1": 0.48, "O#3": 0.2, "O#4": 0.04}, "moves_for_a_longest_of_1": {"C#1": "0.19 -0.96 -0.21", "O#2": "0.09 0.09 0.08", "O#3": "-0.33 0.44 -0.11", "O#4": "0.03 0.23 0.11"}, "changes_of_bonds_with_those_moves": {"C#1–O#3": 1.41, "C#1–O#4": -1.06}, "direction_of_C#1's_move": "78° from the c axis", "isotopes_in_r²SCAN": [{"change": "¹³C in place of ¹²C at C#1", "wavenumber_cm⁻¹": 1250, "shift_cm⁻¹": -21.8}, {"change": "¹⁸O in place of ¹⁶O at O#3", "wavenumber_cm⁻¹": 1260, "shift_cm⁻¹": -12.1}], "by_method_cm⁻¹": {"r²SCAN": 1272, "PBEsol": 1245, "RPBE": 1207}, "methods'_range_as_%_of_their_mean": 5.2}], "light_atoms_in_r²SCAN": [{"atom": "C#1", "neighbours_Å": {"O#2": 1.202, "O#3": 1.333, "O#4": 1.353}, "principal_axes": [{"axis": "-0.88 0.02 -0.47", "force_constant_eV/Å²": 94.9, "own_wavenumber_cm⁻¹": 1467, "quartiles_cm⁻¹": [740, 1770, 1770]}, {"axis": "-0.11 0.96 0.26", "force_constant_eV/Å²": 50.5, "own_wavenumber_cm⁻¹": 1069, "quartiles_cm⁻¹": [920, 1180, 1270]}, {"axis": "0.46 0.28 -0.84", "force_constant_eV/Å²": 17.6, "own_wavenumber_cm⁻¹": 632, "quartiles_cm⁻¹": [480, 700, 720]}]}], "bonds_by_method_Å": {"C#1–O#2": {"r²SCAN": 1.202, "PBEsol": 1.209, "RPBE": 1.211}}, "host_crystal": {"primitive_cell_Å": ["4.9192 0.0000 0.0000", "-2.4596 4.2602 0.0000", "0.0000 0.0000 5.4160"], "supercell_matrices": {"144 sites": [[-2, 1, 0], [-2, -3, 0], [2, 1, 2]]}}, "run_times": ["r²SCAN relaxation, force constants and local modes, in VASP, with no result: 6,835 s on 16 vCPUs (AMD EPYC).", "r²SCAN relaxation, force constants and local modes, in VASP, in the main cell (143 atoms): 6,581 s on 16 vCPUs (AMD EPYC).", "another method's or cell's relaxation and displacements, in VASP, with no result: 3,790 s on 16 vCPUs (Intel Xeon).", "PBEsol relaxation and displacements, in VASP, in the main cell (143 atoms): 3,711 s on 16 vCPUs (Intel Xeon).", "RPBE relaxation and displacements, in VASP, in the main cell (143 atoms): 2,311 s on 16 vCPUs (AMD EPYC).", "r²SCAN single point at another spin, in VASP, in the main cell (143 atoms): 1,129 s on 32 vCPUs (AMD EPYC)."]}